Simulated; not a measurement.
{"formula": "La6RhCl11", "space_group": "C2/m", "property": "effective masses", "method": {"name": "r²SCAN+rVV10 without spin–orbit coupling or phonons, as the bare bands' conductivity masses, averaged over each edge's carriers at 300 K", "program": "The DFT code and BoltzTraP2 26.3.1"}, "notes": ["A carrier's mass is the harmonic mean over directions.", "The distance to the next band is the least at one k-point, among the states within 0.1 eV of the edge.", "Coordinates of k are in the reciprocal axes of the conventional cell."], "caution": "Some of these results are doubtful; see the notes after them.", "values": {"electron_mass_mₑ": 6.0, "electron_masses_by_direction_mₑ": {"at 6° from c": 2.7, "at 6° from the normal to the bc plane": 9.4, "along b": 31}, "electron_density_of_states_mass_mₑ": 9.6, "effective_density_of_conduction_states_at_300_K_per_cm3": 7.5e+20, "conduction_bottom_at": "near k = (0.46, 0.06, 0.23)", "distance_to_the_next_conduction_band_eV": 0.09, "hole_mass_mₑ": 5.0, "hole_masses_by_direction_mₑ": {"along c": 1.8, "normal to the bc plane": 34, "along b": 44}, "hole_density_of_states_mass_mₑ": 5.7, "effective_density_of_valence_states_at_300_K_per_cm3": 3.4e+20, "valence_top_at": "zone-boundary point k = (0, 0, 0.5)", "distance_to_the_next_valence_band_eV": 0.16}, "structure": {"cell": {"a": 10.44, "b": 12.926, "c": 7.434, "beta": 95.22}, "sites": [["La", "4i", 0.1911, 0, 0.235], ["La", "8j", 0.141, 0.1573, 0.7665], ["Rh", "2a", 0, 0, 0], ["Cl", "2c", 0, 0, 0.5], ["Cl", "4i", 0.311, 0, 0.632], ["Cl", "8j", 0.1224, 0.2188, 0.362], ["Cl", "8j", 0.151, 0.3564, 0.944]], "relaxed_in": "r²SCAN+rVV10", "starting_structure": "a guess, made by putting other elements into another crystal's structure, and relaxing or resizing it with learned potentials"}, "ground_state": {"method": "r²SCAN+rVV10", "program": "dft", "energy_above_hull_meV_per_atom": 0, "magnetic_order": "none"}, "notes_on_the_results": {"notes": ["The remaining notes are on the crystal's structure and ground state.", "In our tests on compounds of Rh, Ir, Pd, Pt or Au with oxygen or a halogen, so narrow a gap in r²SCAN+rVV10 was typically 45 to 65% narrower than HSE06's, which may itself be too wide."], "on_the_method": {"known_error": "We have no test on bands as narrow as its electrons' and holes', whose masses depend strongly on the functional, and whose real carriers often hop as small polarons."}}, "run_times": {"this_property": ["r²SCAN+rVV10 single point with band energies, 6 runs (18 atoms, 48 k-points): from 6 s (bands at 1 k-point) to 45 s (bands at 266 k-points) on 16 vCPUs, summing to 2.6 min.", "BoltzTraP2, band interpolation and Boltzmann transport (18 atoms, 22 bands, 533 irreducible k-points): 9 s on 4 vCPUs (AMD EPYC).", "Together these used 42 vCPU-minutes."]}}